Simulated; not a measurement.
{"property": "segregation of a dopant, solute or vacancy to a planar fault", "host": "SiC", "host_structure": "6H", "fault": "single Shockley stacking fault (4,2) on (0 0 0 1)", "guest": "As on a site of C, at a charge of +1", "series": ["Guests on sites of C at the single Shockley stacking fault (4,2) on (0 0 0 1) in 6H-SiC"], "definition": "A segregation energy is that of the cell with the guest at a site, less that with it at the reference, 14.2 Å from the fault's middle. A negative one means that the fault binds the guest. The fault's numbers are Zhdanov's, counted towards the Si face. The cell has a uniform background of opposite charge, and no free carriers. The record is for this charge alone, which needn't be the stable one. The fault is polar: in r²SCAN an electron's potential energy steps by +0 eV across it, as the height rises towards the cation face. So a positive guest lies 0.000 eV higher anywhere below the fault, until free carriers screen the step. Its energies are shifted to count from the crystal on the other side, with the repeated cell's own field taken out. Every method takes r²SCAN's step, so they agree more than they otherwise would. The perfect crystal has three unlike sites, of which two were tried far from the fault, and the reference is the lower, which is hexagonal. Far from the fault the cubic one lies 0.059 eV higher in r²SCAN, and that much of such a site's energy isn't the fault's doing.", "method": "r²SCAN, with plane waves and PAW, in a fixed periodic cell of 288 sites, in which the faults lie 30 Å apart and the guest 10.7 Å from its images. The learned potential PET-MAD, which knows no charge, relaxed 24 starts, with the guest or its neighbours pushed off each site. r²SCAN relaxed every atom, from each ideal site, shaken and without symmetry. The plane waves faded out smoothly about a cutoff of 390 eV, with Gaussian smearing of 0.01 eV, and energies are taken to zero width. The k-mesh was 2×2×1, shifted off Γ. The DFT code's search for lower electronic states ran on each final structure, and included magnetic ones. HSE06 and PBEsol repeated the main sites as single points on r²SCAN's structures, at 390 and 390 eV. The structures were scaled by 1.000 for PBEsol, which brings the pure host to that functional's own volume. There is no spin–orbit coupling, and no vibration or temperature. Neighbours are listed out to 2.30 Å, or to 1.22 times the nearest one's distance if that is more.", "known_errors": "No segregation energy has been checked against a measurement. Wider or longer cells moved ten guests' energies by 0.003 eV (3%) on average, and at most by 0.019. A search with about three times the starts, and harder shakes, changed one of 32 cases drawn at random by over 0.01 eV: an interstitial H, by 0.08. None of those guests had a lone pair.", "segregation_energy_on_the_site_nearest_the_fault's_middle_eV": {"r2SCAN": 0.104, "HSE06": 0.1, "PBEsol": 0.1}, "agreement": "The methods agree on the sign. They span 0.004, or 4% of their mean size.", "lowest_site_near_the_fault": {"height_ang": -4.09, "segregation_energy_eV": {"r2SCAN": -0.02, "HSE06": -0.031, "PBEsol": -0.02}}, "sites": [{"height_ang": 0.94, "segregation_energy_eV": {"r2SCAN": 0.104, "HSE06": 0.1, "PBEsol": 0.1}, "r2SCAN": {"without_the_guest": {"stacking": "cubic", "neighbours_ang": "4 Si at 1.886", "bader_charge_e": -2.89}, "neighbours_ang": "4 Si at 2.195", "move_off_the_site_ang": 0.02, "bader_charge_e": -2.03, "gap_on_a_mesh_that_misses_the_band_edges_eV": 2.06}}, {"height_ang": -1.58, "segregation_energy_eV": {"r2SCAN": 0.061, "HSE06": 0.055, "PBEsol": 0.062}, "r2SCAN": {"without_the_guest": {"stacking": "cubic", "neighbours_ang": "4 Si at 1.886", "bader_charge_e": -2.89}, "neighbours_ang": "3 Si at 2.191, 1 Si at 2.198", "move_off_the_site_ang": 0.01, "bader_charge_e": -2.03, "gap_on_a_mesh_that_misses_the_band_edges_eV": 1.96}}, {"height_ang": 3.46, "segregation_energy_eV": {"r2SCAN": 0.042}, "r2SCAN": {"without_the_guest": {"stacking": "hexagonal", "neighbours_ang": "3 Si at 1.884, 1 Si at 1.894", "bader_charge_e": -2.89}, "neighbours_ang": "3 Si at 2.192, 1 Si at 2.207", "move_off_the_site_ang": 0.01, "bader_charge_e": -2.02, "gap_on_a_mesh_that_misses_the_band_edges_eV": 2.25}}, {"height_ang": -4.09, "segregation_energy_eV": {"r2SCAN": -0.02, "HSE06": -0.031, "PBEsol": -0.02}, "r2SCAN": {"without_the_guest": {"stacking": "cubic", "neighbours_ang": "4 Si at 1.886", "bader_charge_e": -2.89}, "neighbours_ang": "3 Si at 2.192, 1 Si at 2.205", "move_off_the_site_ang": 0.02, "bader_charge_e": -2.02, "gap_on_a_mesh_that_misses_the_band_edges_eV": 2.03}}, {"height_ang": 13.53, "segregation_energy_eV": {"r2SCAN": 0.059}, "r2SCAN": {"without_the_guest": {"stacking": "cubic", "neighbours_ang": "4 Si at 1.886", "bader_charge_e": -2.89}, "neighbours_ang": "4 Si at 2.195", "move_off_the_site_ang": 0.02, "bader_charge_e": -2.03, "gap_on_a_mesh_that_misses_the_band_edges_eV": 2.26}}, {"height_ang": -14.16, "role": "the reference", "stands_at_eV": 0.0, "r2SCAN": {"without_the_guest": {"stacking": "hexagonal", "neighbours_ang": "3 Si at 1.884, 1 Si at 1.894", "bader_charge_e": -2.89}, "neighbours_ang": "3 Si at 2.191, 1 Si at 2.207", "move_off_the_site_ang": 0.01, "bader_charge_e": -2.02, "gap_on_a_mesh_that_misses_the_band_edges_eV": 2.31}}], "clean_fault_r2SCAN": {"energy_mJ_per_m2": 2.3, "expansion_along_the_normal_ang": 0.0, "volume_for_each_site_ang3": 10.33}, "perfect_crystal_r2SCAN": {"space_group": "P6_3mc (186)", "unstrained_cell_to_which_the_indices_refer": {"a_ang": 3.079, "b_ang": 3.079, "c_ang": 15.107, "alpha": 90.0, "beta": 90.0, "gamma": 120.0}, "bulk_modulus_at_fixed_shape_and_sites_GPa": 227, "unstrained_gap_eV": 2.4}, "structures_r2SCAN": {"about": "The atoms are those nearest the guest, in Å from it, with z along the fault's normal.", "cell_ang": [[9.236, -5.332, 0.0], [0.0, 10.664, 0.0], [-1.539, -0.889, 30.214]], "at_a_height_of_0.94_ang": ["As 0.000 0.000 0.000", "Si 0.000 0.000 -2.195", "Si 1.783 1.030 0.759", "Si 0.000 -2.059 0.759", "Si -1.783 1.030 0.759", "C -1.573 -0.908 -2.560", "C 1.573 -0.908 -2.560", "C 0.000 1.816 -2.560", "C 1.572 2.719 0.022", "C 3.140 0.002 0.022", "C -1.569 -2.720 0.022", "C 1.569 -2.720 0.022", "C -3.140 0.002 0.022", "C -1.572 2.719 0.022", "C 1.574 0.909 2.603", "C 0.000 -1.817 2.603", "C -1.574 0.909 2.603", "Si 0.000 0.000 3.179"], "at_the_reference": ["As 0.000 0.000 0.000", "Si -1.785 -1.031 0.744", "Si 1.785 -1.030 0.744", "Si 0.000 2.061 0.743", "Si 0.000 0.001 -2.207", "C -1.576 -2.715 0.005", "C 1.576 -2.715 0.005", "C 1.563 2.723 0.005", "C 3.140 -0.007 0.005", "C -3.139 -0.007 0.005", "C -1.563 2.723 0.005", "C -1.573 -0.908 2.583", "C 1.573 -0.908 2.583", "C 0.000 1.816 2.583", "C -1.571 -0.906 -2.590", "C 1.571 -0.906 -2.590", "C 0.000 1.815 -2.590"]}, "run_times": ["r²SCAN relaxation of the perfect crystal, in the DFT code (12 atoms): 18 s on 8 vCPUs (AMD EPYC).", "r²SCAN relaxation of a fault, with single points of it and of the perfect crystal, in the DFT code, 2 runs (24 to 36 atoms): 71 to 81 s each on 16 vCPUs (AMD EPYC, Intel Xeon 6975P-C).", "a search of a guest's sites and forms on the learned potential PET-MAD (288 atoms): 186 s on 16 vCPUs (Intel Xeon).", "r²SCAN runs of the wide cell without a guest, in the DFT code, 2 runs (288 atoms): 26 to 174 s each on 16 vCPUs (AMD EPYC 9755).", "r²SCAN relaxation and single point of a guest at one site, in the DFT code, 6 runs (288 atoms): 173 to 261 s each on 16 vCPUs (AMD EPYC, Intel Xeon).", "HSE06 single points on r²SCAN's structures, in the DFT code (288 atoms): 1,355 s on 32 vCPUs (AMD EPYC).", "PBEsol search for the perfect crystal's volume, in the DFT code (12 atoms): 4 s on 8 vCPUs (AMD EPYC).", "PBEsol single points on r²SCAN's structures, in the DFT code, 4 runs (288 atoms): 122 to 258 s each on 16 vCPUs (AMD EPYC, Intel Xeon, Intel Xeon 6975P-C, Intel Xeon Platinum 8488C)."]}